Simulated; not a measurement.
{"series": "Pairs of Zn on a site of Ga with a defect on a site of Ga in β-Ga2O3, at the charge +2", "what_changes": "the partner", "about": "These values are gathered from the members' own records, and the series may have further members that aren't given here. A pair of members is compared in the methods that have both. The methods disagree on it if two put it in opposite orders, each by more than any stated margin, and it's otherwise too close to tell if one is within that margin. Signs are counted likewise. A percentage is null where the mean size is within the margin. Agreement between methods doesn't show that they're right.", "quantities": [{"quantity": "the relaxation volume with the Fermi level tied to the conduction band's edge, in Å³", "methods_and_checks": ["Plane-wave PAW DFT, from supercells' stresses, with each method on its own lattice. Against measurements, and as a share of their mean size, HSE06 missed the volumes of 12 dopants in Si, Ge, GaAs and diamond by 20% on average, the pressure shifts of 16 levels in Si, Ge, GaAs and InP by 19%, and the traceless dipoles of 6 defects in Si and diamond by 26%, with every clear sign right. Most of those levels' shifts are largely the band's own. No other host was checked, and so no oxide or nitride."], "members": [{"member": "Ge on a site of Ga", "note": "In the search this pair lay above its separated parts at every Fermi level, so it isn't bound, and would last only while they can't move.", "HSE06": 19.5, "DD-r²SCAN": 19.0, "r²SCAN": 17.1}, {"member": "Sn on a site of Ga", "note": "In the search this pair lay above its separated parts at every Fermi level, so it isn't bound, and would last only while they can't move.", "HSE06": 26.9, "DD-r²SCAN": 26.3, "r²SCAN": 24.4, "HSEsol": 25.8}], "agreement": {"margin": 0.7, "all methods": {"on_each_member's_sign": {"agree": 2, "disagree": 0}, "on_each_pair's_order": {"agree": 1, "disagree": 0}}, "DD-r²SCAN against HSE06": {"on_each_member's_sign": {"agree": 2, "disagree": 0}, "on_each_pair's_order": {"agree": 1, "disagree": 0}, "mean_difference": -0.55, "mean_absolute_difference_as_percent_of_the_mean_size": 2.4, "mean_absolute_difference_in_changes_between_members_as_percent_of_their_mean_size": 1.4}, "r²SCAN against HSE06": {"on_each_member's_sign": {"agree": 2, "disagree": 0}, "on_each_pair's_order": {"agree": 1, "disagree": 0}, "mean_difference": -2.45, "mean_absolute_difference_as_percent_of_the_mean_size": 10.6, "mean_absolute_difference_in_changes_between_members_as_percent_of_their_mean_size": 1.4}}}]}